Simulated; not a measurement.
{"property": "migration barrier, by several methods", "host": "GaAs", "host_structure": "zinc-blende", "defect": "interstitial Si", "charge": 0, "unpaired_electrons": 0, "definition": "The highest point of the lowest path that was found on which the guest can travel without end in at least one direction, counted from the defect's lowest form (a form is a relaxed local minimum), at a fixed charge and spin. As for diffusion in equilibrium, the path needn't pass through that form, though a guest that starts there has to get out of it first. The guest may take a host atom's site while that atom stays beside it (within 3.3 Å for the lowest form, unless the path has a lower one, and about 4.7 Å on the way, or 0.3 Å more in the larger cell). It leaves out the energy to form the defect, and any trapping at others. That path is r²SCAN's, for travel in all three dimensions. A rough first look in r²SCAN tried the charges +4, +2 and 0. This one was taken as the lowest of those over part of the gap. It needn't be the stable one at a given Fermi level.", "in_every_method": "The structures are r²SCAN's, in fixed supercells on the host's r²SCAN lattice, and the other methods' values are at those. A method shares the doubts of those that it builds on. There is no zero-point, thermal or spin–orbit term, and the two functionals have no added dispersion term. The values are for supercells with no spin polarisation, and a state with opposite moments on two parts of the defect can be lower.", "check_against_measurements": "The measured barriers were of guests and vacancies, mostly in silicon, all under 2.1 eV, and none of a halogen. RPA+ and CCSD(T) came no nearer than r²SCAN. The search can miss a lower form or path, which no later method would mend, and a measured barrier can include trapping or be along a harder direction.", "methods": [{"method": "r²SCAN", "program": "dft", "how": "Plane-wave PAW DFT, on the host's r²SCAN lattice, with the supercell fixed and all atoms free. Forms were relaxed from many starts and joined by climbing-image elastic bands, in r²SCAN at 420 eV, in 64 sites with 2×2×2 k-points. The search then went on from its low forms and hops in 216 sites with one mean-value k-point. In all it took 162 relaxations and 109 bands in r²SCAN. r²SCAN's barrier is from single points on the deciding structures, at 520 eV with 2×2×2 k-points. Those runs were made earlier, and aren't among the times below.", "known_error": "It missed 20 measured barriers in covalent semiconductors by 0.11 eV on average (at worst 0.75 too low).", "barrier_eV": 0.75}, {"method": "HSE06", "program": "dft", "how": "r²SCAN's value, plus the change from r²SCAN to HSE06 in self-consistent single points, in 64 sites at 520 eV with 2×2×2 k-points.", "known_error": "It missed 20 measured barriers in covalent semiconductors by 0.14 eV on average (at worst 0.76 too low).", "barrier_eV": 0.75}, {"method": "RPA+ on r²SCAN's orbitals", "program": "dft", "how": "r²SCAN's value, plus the change from r²SCAN to exact exchange with random-phase correlation and a local short-range correction, evaluated once on r²SCAN's orbitals. That is for the whole cell of 64 sites at 500 eV, without the cores' correlation, at the one k-point (½, ½, 0).", "known_error": "It missed 19 measured barriers in covalent semiconductors by 0.11 eV on average (at worst 0.78 too low). Another k-point moved its change by up to 0.24 eV in a test with a small gap, and by 0.03 or less in four others.", "barrier_eV": 0.84, "each_run_with_its_scf": ["31.2 minutes on 32 vCPUs, with 25 GiB", "34.9 minutes on 32 vCPUs, with 25 GiB"]}, {"method": "RPA+ on HSE06's orbitals", "program": "dft", "how": "HSE06's value, plus the change from HSE06 to exact exchange with random-phase correlation and a local short-range correction, evaluated once on HSE06's orbitals. That is for the whole cell of 64 sites at 500 eV, without the cores' correlation, at the one k-point (½, ½, 0).", "known_error": "It missed 20 measured barriers in covalent semiconductors by 0.11 eV on average (at worst 0.77 too low). Other k-points moved its change by up to 0.05 eV in five hops in Si and Ge.", "barrier_eV": 0.85, "each_run_with_its_scf": ["38.3 minutes on 32 vCPUs, with 32 GiB", "39.2 minutes on 32 vCPUs, with 32 GiB"]}, {"method": "CCSD(T) embedded in RPA+", "program": "dft", "how": "The value in RPA+ on HSE06's orbitals, plus the change when coupled cluster with singles, doubles and perturbative triples replaces it for a region around the defect, in the same cell and at the same k-point. It keeps about 8 to 11 virtual natural orbitals for each occupied one, with an MP2 correction for more. The rest of the crystal stays in RPA+.", "known_error": "It missed 20 measured barriers in covalent semiconductors by 0.11 eV on average (at worst 0.73 too low). A larger region or more virtual orbitals moved it by up to 0.03 eV in five simple closed-shell hops.", "why_null": "It wasn't run, since a region of whole shells, with all the nearest neighbours of the atoms that change, would have over about 48 occupied orbitals, the limit that was set for these machines' memory.", "barrier_eV": null}], "structures": {"about": "r²SCAN's places in the smaller cell, in Å, of the atoms near the change, at the minimum and then at the saddle, where like atoms are paired by nearness. The saddle needn't lie beside the minimum, so the arrows needn't show a single hop, and an atom's periodic image may be nearer to the guest than the place that is shown.", "unit_cell_ang": [[5.667, 0.0, 0.0], [0.0, 5.667, 0.0], [0.0, 0.0, 5.667]], "supercell_ang": [[0.0, -11.334, 0.0], [-11.334, 0.0, 0.0], [0.0, 0.0, -11.334]], "atoms": ["Si 0.00 0.00 0.00 → 2.16 0.21 -0.74", "Ga 4.22 -1.63 1.33 → 3.68 -1.11 0.78", "As 2.17 -0.40 -0.86 → -0.03 -0.12 0.02", "Ga 1.47 -2.53 -1.31 → 1.42 -2.05 -1.48", "Ga -1.38 1.22 -1.45 → -1.42 1.24 -1.47", "As 3.01 0.10 -3.05 → 2.92 -0.12 -2.93", "Ga 1.37 1.29 1.48 → 1.36 1.36 1.63", "Ga -1.24 -1.64 1.28 → -1.38 -1.71 1.42", "As 3.01 -3.50 0.20 → 2.89 -3.28 -0.01", "As 5.70 -0.22 -0.05 → 5.76 -0.17 -0.09", "As 2.84 -0.20 2.79 → 2.82 -0.17 2.86", "As 5.69 -3.01 2.80 → 5.54 -2.87 2.64", "As 2.90 2.66 0.03 → 2.89 2.61 -0.01", "Ga 4.42 1.38 -1.45 → 4.53 1.36 -1.54"]}, "run_times": ["r²SCAN single point, in the DFT code, 2 runs (65 atoms): 32 to 48 s each on 16 vCPUs (AMD EPYC).", "HSE06 single point, in the DFT code, 2 runs (65 atoms): 189 to 232 s each on 16 vCPUs (AMD EPYC).", "RPA+ single point on r²SCAN's orbitals, in the DFT code, 2 runs (65 atoms): 1,873 to 2,094 s each on 32 vCPUs (AMD EPYC).", "RPA+ single point on HSE06's orbitals, in the DFT code, 2 runs (65 atoms): 2,300 to 2,352 s each on 32 vCPUs (AMD EPYC)."]}